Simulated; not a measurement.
{"reaction": "PtH2(CH3)Cp + SiH4 → PtH3Cp + SiH3CH3", "what": "Exchange of ligands in the gas: CH3 on Pt changes places with H on the Si of SiH4.", "abbreviations": {"Cp": "cyclopentadienyl, C5H5"}, "about": "One reaction of two uncharged molecules in the gas. The first is a precursor for atomic layer or chemical vapour deposition, a fragment of one or the product of its earlier exchanges, and the other a co-reactant, etchant, by-product or radical that it may meet. Such reactions run where doses overlap, and are only analogues of those on a surface. The reaction was listed by rule, so the same pair may react faster in another way, and its molecules may never have been made. Each is taken as a monomer, though some, such as BH3 and many of Al's, dimerise. Formulas show which atoms are joined, and no multiple bonds.", "method": {"program": "PySCF 2.15.1, in Gaussian basis sets with density fitting. Elements beyond Kr have scalar-relativistic core potentials, and lighter ones no relativity.", "search": "The learned potential OrbMol-v2 searched each molecule's shapes, conformers and spins. It sought the path from random guesses with the bonds half made, and by drawing the free molecules together, and followed each saddle down on both sides. Isomers of one complex are taken to interconvert freely.", "structures": "The lowest few forms of each molecule and the lowest path's saddles were relaxed in ωB97X-D3(BJ), in def2-TZVP with def2-SVP on C and H. So were that path's intermediates, and the reactants' complex and the deepest one where the potential binds them by over 34 kJ/mol, in one whole spin. That functional also gave the harmonic vibrations (by finite differences), the dipoles, the Mayer bond orders and the Hirshfeld charges, whose free atoms are spherical, spin-restricted Hartree–Fock ones.", "energies": "Single points on those structures in def2-TZVPD, with no counterpoise correction. ωB97M-V is the main method, and each molecule has the spin that is lowest in it. Open shells are unrestricted, and so is a singlet saddle, pair's complex or molecule with a partly filled d shell, where ωB97X-D3(BJ) finds that lower. Those states were tested for stability only in that functional, from which the others start. The d⁰ molecules of Cr, Ru and Os were tested too, unless a doubt says otherwise, but are taken as open shells only where all four functionals prefer that by 8 kJ/mol or more, since exact exchange favours it. Other singlet molecules are restricted and untested. r²SCAN has no exact exchange, and usually puts barriers too low. Spin–orbit coupling is left out, but for the levels of free O, OH and halogen atoms, which are from separate first-order PBE0 runs in our DFT code.", "CCSD(T)": "On restricted Hartree–Fock orbitals with a frozen core, in def2-TZVPP, plus MP2's change on going to def2-QZVPP. It isn't extrapolated to a complete basis. Transition metals' outer s and p shells, and the d shells of Ga to Br and In to I, are correlated in these valence bases with no counterpoise correction, which overbinds their saddles and complexes (by up to 26 kJ/mol, or 39%, in a few tests in MP2).", "thermal_terms": "Ideal gases at 1 bar, of rigid rotors with unscaled harmonic vibrations, each in one conformer. The entropy of modes under about 100 cm⁻¹ is damped by Grimme's formula. All the methods share these terms.", "rates": "Transition-state theory from the free reactants over each saddle, with Eckart's tunnelling. That is in series with their meeting, as hard spheres 5 Å across, and with the products' parting, by detailed balance with such a meeting (or for a single product, with its falling apart at kT/h). They're forward rates, in the limit of high pressure, with any complex in a steady state. An error of 10 kJ/mol changes one eightfold at 300 °C. The shared entropies' error can be tenfold too, and isn't in the spread."}, "known_errors": ["Against measurements on small molecules, ωB97M-V missed three of our five marks. Its reaction enthalpies are off by 7 kJ/mol on average (8%) in 27 cases with no transition metal, which passed, and by 20 (24%) in 14 with one, which missed. Its 16 rates of abstraction are off threefold on average, which passed. Its 12 other rates are off twentyfold, and their changes between like cases by 106%, which missed. The worst are its only two of transition metals: Ti(NMe2)4 with NH3 is ten million times too slow, for no known reason, and Fe(CO)4 with H2, which changes spin, 20,000 times too fast. Its 20 activation energies are off by 7 kJ/mol (42%), which missed. In that order CCSD(T), which lacks that Ti case, is off by 6%, 16%, elevenfold, eightfold and 21%. Four more cases have no calculated rate. Nearly all the rates are of silanes and germanes, and none is of Mo, W, Ru, Rh or Ir, nor of an exchange between centres, a silylation, an addition to an oxo or a transfer of O.", "In 47 random cases with a rate, most of them small, a separate search from other random starts gave one over ten times higher in 1 (2%), by 300,000 times, and over ten times lower in 2.", "DFT refines only the potential's lowest saddle for a stage, unless that fails. "], "molecules": {"PtH2(CH3)Cp": {"spin": "singlet", "reacting_bonds": ["Pt–C 2.06 Å, order 0.91"], "charges_e": ["Pt +0.34"], "dipole_D": 1.7, "symmetry_number": 1}, "SiH4": {"spin": "singlet", "reacting_bonds": ["Si–H 1.48 Å, order 0.96"], "charges_e": ["Si +0.29"], "dipole_D": 0.0, "symmetry_number": 12}, "PtH3Cp": {"spin": "singlet", "reacting_bonds": ["Pt–H 1.55 Å, order 0.88"], "charges_e": ["Pt +0.25"], "dipole_D": 2.07, "symmetry_number": 1}, "SiH3CH3": {"spin": "singlet", "reacting_bonds": ["Si–C 1.87 Å, order 1.10"], "charges_e": ["Si +0.31"], "dipole_D": 0.83, "symmetry_number": 3}}, "reaction_enthalpy_at_298_K_kJ_mol": {"ωB97M-V": -69.8, "PW6B95-D3(BJ)": -65.4, "PBE0-D3(BJ)": -68.3, "r²SCAN-D4": -67.0, "CCSD(T)": -63.9, "range": "5.9 kJ/mol, 9% of their mean size", "signs": "agree"}, "of_which_zero_point_kJ_mol": 1.2, "ωB97M-V_reaction_free_energy_at_1_bar_kJ_mol": {"100 °C": -80.7, "200 °C": -83.7, "300 °C": -86.8, "400 °C": -89.9}, "paths": [{"whole_spin": "singlet", "tries": 304, "path": "The lowest that one search found. A lower one may exist.", "another_search": "Those tries were in two searches, and the other's path is 0.5 powers of ten slower at 300 °C in ωB97M-V.", "stages": [{"saddle_between": "the reactants' complex and the products' complex, by descents on the potential, whose saddle is like this one", "imaginary_mode_cm-1": "321i", "enthalpy_over_the_free_reactants_at_298_K_kJ_mol": {"ωB97M-V": 177.1, "PW6B95-D3(BJ)": 177.0, "PBE0-D3(BJ)": 158.6, "r²SCAN-D4": 155.2, "CCSD(T)": 174.9, "range": "21.9 kJ/mol, 13% of their mean size", "signs": "agree"}, "of_which_zero_point_kJ_mol": 4.5, "entropy_at_298_K_J_mol_K": -158.0, "parting": ["Pt–C 2.25 Å, order 0.51", "Si–H 1.82 Å, order 0.41"], "forming": ["Pt–H 1.68 Å, order 0.48", "Si–C 2.43 Å, order 0.47"], "other_bonds_between_the_two": ["Pt–Si 2.28 Å, order 0.63", "Pt–H 1.97 Å, order 0.19"], "charge_on_the_first_reactants_atoms_e": -0.08, "structure_Å": "Pt 0.00 0.00 0.00; C -1.53 -1.46 0.75; H -1.68 -1.94 -0.22; H -1.16 -2.22 1.45; H -2.52 -1.11 1.10; C 0.67 -3.72 -0.37; H 0.63 -4.66 0.19; C 1.35 -2.60 0.00; H 1.96 -2.48 0.90; C 1.11 -1.52 -1.00; H 2.01 -1.03 -1.38; C 0.29 -2.20 -2.04; H -0.04 -1.72 -2.97; C 0.01 -3.46 -1.65; H -0.60 -4.19 -2.19; H 0.99 1.03 -0.69; H -0.70 0.16 -1.35; Si -0.66 0.31 2.16; H -1.21 -0.63 3.16; H -0.68 1.63 2.85; H 0.84 -0.03 1.79; H -0.90 1.27 0.64"}]}], "rates": {"°C": [100, 200, 300, 400], "log10_rate_constant_cm3_per_molecule_and_s": {"ωB97M-V": [-39.4, -34.0, -30.4, -27.9], "PW6B95-D3(BJ)": [-39.4, -34.0, -30.4, -27.9], "PBE0-D3(BJ)": [-36.8, -32.0, -28.7, -26.5], "r²SCAN-D4": [-36.4, -31.6, -28.4, -26.2], "CCSD(T)": [-39.1, -33.8, -30.2, -27.7], "range": [3.0, 2.4, 2.0, 1.7]}, "ωB97M-V_log10_chance_per_collision": [-30.0, -24.7, -21.1, -18.6], "ωB97M-V_limited_at_300_°C_by": "a saddle", "ωB97M-V_tunnelling_factor_at_the_highest_saddle": [1.1, 1.0, 1.0, 1.0]}, "doubts": ["Some of these results are doubtful; see the notes after them."], "notes_on_the_results": {"doubts": ["On the potential the singlet saddle's descent towards the reactants stops in a strained form, about 155 kJ/mol over them. The way between the two wasn't sought, so the barrier may be higher.", "Only one of the two searches found the lowest saddle, and it found no other near it. So this pair's saddles are easily missed, and a far lower one may exist."]}, "run_times": ["search over shapes, conformers and spins, with the learned potential OrbMol-v2, 4 runs (5 to 17 atoms): 13 to 86 s each on 4 vCPUs (AMD EPYC, Intel Xeon).", "ωB97X-D3(BJ) relaxations and vibrations, and single points in four functionals, in PySCF, 2 runs (14 to 17 atoms): 737 to 812 s each on 8 vCPUs (AMD EPYC, Intel Xeon).", "ωB97X-D3(BJ) relaxations and vibrations, and single points in four functionals, in PySCF, 2 runs (5 to 8 atoms): 24 to 72 s each on 4 vCPUs (AMD EPYC).", "search for a reaction's path, with the learned potential OrbMol-v2, 2 runs (22 atoms): 1,417 to 2,257 s each on 16 vCPUs (AMD EPYC, Intel Xeon).", "ωB97X-D3(BJ) saddle search and vibrations, and single points in four functionals, in PySCF, 2 runs (22 atoms): 1,296 to 5,855 s each on 8 vCPUs (AMD EPYC).", "CCSD(T) in a triple-zeta basis, and MP2 in that and a quadruple-zeta one, in PySCF, 3 runs (17 to 22 atoms): 3,691 to 9,711 s each on 32 vCPUs (AMD EPYC).", "CCSD(T) in a triple-zeta basis, and MP2 in that and a quadruple-zeta one, in PySCF, 2 runs (5 to 8 atoms): 38 to 39 s each on 4 vCPUs (AMD EPYC).", "CCSD(T) in a triple-zeta basis, and MP2 in that and a quadruple-zeta one, in PySCF (14 atoms): 1,393 s on 16 vCPUs (AMD EPYC)."]}